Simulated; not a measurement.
{"material": "Cmcm SrSn(010) on R3m Sb₂TeSe₂(0001)", "family": "metals on semiconductors and insulators", "design": {"substrate": "Sb2TeSe2", "film": "SrSn", "fit": 1}, "method": "One abrupt interface between two stoichiometric slabs in vacuum, at 0 K, with the film strained to the substrate. Indices are on the axes of each space group's standard setting. Each crystal was relaxed beforehand in r²SCAN+rVV10 in VASP. The learned potential PET-MAD ranked its faces and endings, and with D3 chose the arrangement, and but for magnetic metals and some other magnets set the film's thinning and inner displacements and each slab's far face, which DFT holds as they are. r²SCAN+rVV10 in our DFT code (PAW, 480 eV, dipole correction) relaxed up to 6 Å on each side of the interface, and the same atoms of each slab alone, for up to three pairs of endings. The values are those of the pair with the highest work of separation less the cost of its two cuts, which is the potential's. Band edges are those of the unstrained bulk crystals in HSE06, plus any spin–orbit shift, lined up by the atoms' potentials in each slab's middle, and followed to the interface along any field there. The spin–orbit shifts of Sb₂TeSe₂ are HSE06's own, on that build. They're how far the whole zone's edges move, against the mean potential, when the coupling is turned on.", "check_against_measurements": {"summary": "The barriers were compared with published measurements on 249 pairs, whatever face was measured and with a pair's two barriers related by its measured gap, and were 0.45 eV off for electrons and 0.53 for holes (root mean square), with the largest misses on wide gaps. Their differences between two substrates under one metal beat predicting none, though for electrons only narrowly without the gaps of over 5 eV, but those between two metals on one substrate didn't: they were 0.44 eV off against 0.38, though 70% of those measured at 0.2 eV or more had the right sign. The works were compared with those of 62 pairs, mostly from liquid drops on ceramics or glass and then raised by 28% (the median by which the solid metals' calculated surface energies exceed their liquids' measured surface tensions), and were 0.76 J/m² too high on average, most of all on nitrides, SiC and diamond, and their differences were worse than predicting none (1.04 against 0.54 J/m²). The dipole is unchecked. Where two metals' barriers were calculated to differ by 0.65 eV or more, the measured difference was typically a third of that, so a ranking of metals is the calculation's, and may not hold in real contacts. The 25 electron barriers that were calculated at 0.6 eV or less, with 1.5 eV or more for holes, were 0.5 eV too low on average. About a fifth of the library was added after this comparison: most of its magnets, ordered alloys and semimetals, every crystal of over 24 atoms, and those with Pr, Nd or a noble gas. Eleven electron barriers with those metals, seven of them Cr's, were then 0.77 eV off, or 0.43 without Cr on BN, which was 2.2 eV too low. Three more were stopped unfinished.", "properties": {"electron barrier": {"bar": "missed, with an error in a change of substrate of 0.63 eV, against a bar of 0.40 and 1.31 for predicting no change", "least_change_taken_as_resolved": "0.65 eV"}, "hole barrier": {"bar": "missed, with an error in a change of substrate of 0.80 eV, against a bar of 0.40 and 1.71 for predicting no change", "least_change_taken_as_resolved": "0.8 eV"}}, "failed": {"a barrier's change between two metals on one substrate": "an error of 0.44 eV, against a bar of 0.40 and 0.38 for predicting no change", "work of separation": "an error in a change of 1.04 J/m², against a bar of 0.45 and 0.54 for predicting no change"}}, "known_limit": "Against measurements of liquid metals on crystals with a gap, this method's works of separation did worse than predicting no change. They are those of ideal, clean faces, and can be many times the measured ones, above all on diamond, SiC and nitrides. Our DFT code often warns that a k-mesh, which is shifted off Γ, lacks the crystal's symmetry. For 107 bulk crystals with that warning, the HSE06 gaps were within 0.1 eV of VASP's. Its effect on the slabs is untested.", "warnings": ["Nothing tests how far the two crystals would react in time, or whether this interface could be grown. Other faces, endings or oxygen contents can give very different values."], "caution": "Some of these results are doubtful; see the notes after them.", "substrate": {"formula": "Sb2TeSe2", "space_group": "R3m", "lattice_lengths_A": [4.113, 4.113, 29.757], "face": "(0001)", "cells_in_the_ending": 1, "outer_planes_before_relaxing": "Te, Sb at 1.8 Å", "on_the_relaxed_bare_face": "each element's outermost atom lies at a depth of 0.0 Å for Te, 1.8 Å for Sb and 3.6 Å for Se", "hse06_gap_eV": 0.33, "r2scan_rvv10_gap_without_spin_orbit_coupling_eV": 0.57, "spin_orbit_coupling_included": true, "bare_ionisation_energy_eV": null, "bare_electron_affinity_eV": null}, "film": {"formula": "SrSn", "space_group": "Cmcm", "lattice_lengths_A": [5.071, 12.067, 4.5], "face": "(010)", "cells_in_the_ending": 1, "outer_planes_before_relaxing": "Sr, Sn at 0.7 Å, Sn at 2.6 Å", "on_the_relaxed_bare_face": "each element's outermost atom lies at a depth of 0.0 Å for Sr and 0.6 Å for Sn", "note": "The lattice lengths are the unstrained crystal's, and the bare levels the strained film's.", "bare_work_function_eV": 2.16}, "fit": "7 cells of SrSn(010) on 11 of Sb₂TeSe₂(0001), with [20-1] along [41-50], in 161.2 Å² and 221 atoms; the film is strained by +2.9% and −1.9% in the plane and −0.1% along its normal", "values": {"electron_barrier_eV": null, "hole_barrier_eV": null, "work_of_separation_J_per_m2": 0.67, "shortest_distance_across_A": 3.22, "interface_dipole_eV": null}, "standard_errors": {"electron_barrier_eV": null, "hole_barrier_eV": null, "interface_dipole_eV": null}, "definitions": {"electron_barrier_eV": "The substrate's conduction edge less the Fermi level.", "hole_barrier_eV": "The Fermi level less the substrate's valence edge.", "work_of_separation_J_per_m2": "The energy to part the interface into two relaxed slabs, with the film still strained.", "shortest_distance_across_A": "The shortest distance between an atom of the substrate and one of the film.", "interface_dipole_eV": "How far joining raises the film's levels against the substrate's, from where a common vacuum level puts them.", "standard_errors": "Rough allowances for tied endings, a field in a slab, charge in r²SCAN's bands or a semimetal's gap on the k-mesh. They aren't statistical, and leave out the method's own error."}, "search": ["the learned potential PET-MAD, with D3's dispersion, relaxed 32 placings, and has a work of separation of 0.71 J/m² for this one", "Sb₂TeSe₂ ends, before relaxing and in one cell of its face, in Te, Sb at 1.8 Å", "SrSn ends, before relaxing and in one cell of its face, in Sr, Sn at 0.7 Å, Sn at 2.6 Å"], "other_endings": [], "bonding": "shortest distance across 3.22 Å (Sr–Te, the film's atom first); contacts within 1.17 times their covalent radii and 0.7 Å of both atoms' shortest: Sr–Te 8.7 per nm² at 3.22–3.83 Å", "structure": {"cell_A": [[-2.057, 10.687, 0.0], [-14.397, -3.562, 0.0], [0.0, 0.0, 53.76]], "symbols": "Se Sb Se Sb Te Se Sb Se Sb Te Se Sb Se Sb Te Se Sb Se Sb Te Se Sb Se Sb Te Se Sb Se Sb Te Se Sb Se Sb Te Se Sb Se Sb Te Se Sb Se Sb Te Se Sb Se Sb Te Se Sb Se Sb Te Se Sb Se Sb Te Se Sb Se Sb Te Se Sb Se Sb Te Se Sb Se Sb Te Se Sb Se Sb Te Se Sb Se Sb Te Se Sb Se Sb Te Se Sb Se Sb Te Se Sb Se Sb Te Se Sb Se Sb Te Se Sb Se Sb Te Se Sb Se Sb Te Se Sb Se Sb Te Se Sb Se Sb Te Se Sb Se Sb Te Se Sb Se Sb Te Se Sb Se Sb Te Se Sb Se Sb Te Se Sb Se Sb Te Se Sb Se Sb Te Se Sb Se Sb Te Se Sb Se Sb Te Sr Sn Sn Sr Sr Sn Sn Sr Sr Sn Sn Sr Sr Sn Sn Sr Sr Sn Sn Sr Sr Sn Sn Sr Sr Sn Sn Sr Sr Sn Sn Sr Sr Sn Sn Sr Sr Sn Sn Sr Sr Sn Sn Sr Sr Sn Sn Sr Sr Sn Sn Sr Sr Sn Sn Sr", "substrate_atoms": 165, "positions_from_the_learned_potential_A": [[-12.34, 2.37, 7.4], [-10.28, 3.56, 8.9], [-10.28, 1.19, 10.73], [-12.34, 2.37, 12.58], [-12.34, 0.0, 14.35], [-10.28, 1.19, 17.33], [-12.34, 2.37, 18.84], [-12.34, 0.0, 20.65], [-10.28, 1.19, 22.49], [-12.34, 2.37, 24.26], [-12.34, 0.0, 27.25], [-10.28, 1.19, 28.76], [-12.35, 2.38, 30.56], [-8.24, 0.01, 32.5], [-10.28, 1.2, 34.29], [-14.39, 5.94, 7.4], [-12.34, 7.12, 8.9], [-12.33, 4.75, 10.73], [-14.4, 5.94, 12.58], [-14.4, 3.56, 14.35], [-12.34, 4.75, 17.33], [-14.4, 5.94, 18.84], [-14.4, 3.56, 20.65], [-12.34, 4.75, 22.49], [-14.4, 5.94, 24.26], [-14.4, 3.56, 27.25], [-12.34, 4.75, 28.76], [-14.37, 5.93, 30.61], [-10.3, 3.56, 32.45], [-12.36, 4.79, 34.26], [-8.22, 2.37, 7.4], [-6.17, 3.56, 8.9], [-6.16, 1.19, 10.73], [-8.23, 2.37, 12.58], [-8.23, 0.0, 14.35], [-6.17, 1.19, 17.33], [-8.23, 2.37, 18.84], [-8.23, 0.0, 20.65], [-6.17, 1.19, 22.49], [-8.23, 2.37, 24.26], [-8.23, 0.0, 27.25], [-6.17, 1.19, 28.76], [-8.27, 2.35, 30.62], [-4.18, -0.04, 32.39], [-6.22, 1.16, 34.3], [-10.28, 5.94, 7.4], [-8.22, 7.12, 8.9], [-8.22, 4.75, 10.73], [-10.28, 5.94, 12.58], [-10.28, 3.56, 14.35], [-8.23, 4.75, 17.33], [-10.28, 5.94, 18.84], [-10.28, 3.56, 20.65], [-8.23, 4.75, 22.49], [-10.28, 5.94, 24.26], [-10.28, 3.56, 27.25], [-8.23, 4.75, 28.76], [-10.31, 5.93, 30.6], [-6.23, 3.52, 32.4], [-8.23, 4.71, 34.23], [-10.28, -1.19, 7.4], [-8.22, -0.0, 8.9], [-10.28, 8.31, 10.73], [-10.28, -1.19, 12.58], [-12.34, 7.12, 14.35], [-10.28, 8.31, 17.33], [-10.28, -1.19, 18.84], [-12.34, 7.12, 20.65], [-10.28, 8.31, 22.49], [-10.28, -1.19, 24.26], [-12.34, 7.12, 27.25], [-10.28, 8.31, 28.76], [-10.31, -1.18, 30.58], [-8.25, 7.12, 32.43], [-10.22, 8.29, 34.27], [-4.11, 2.37, 7.4], [-2.05, 3.56, 8.9], [-2.05, 1.19, 10.73], [-4.11, 2.37, 12.58], [-4.11, 0.0, 14.35], [-2.06, 1.19, 17.33], [-4.11, 2.37, 18.84], [-4.11, 0.0, 20.65], [-2.06, 1.19, 22.49], [-4.11, 2.37, 24.26], [-4.11, 0.0, 27.25], [-2.06, 1.19, 28.76], [-4.09, 2.39, 30.6], [-14.35, -3.53, 32.39], [-2.09, 1.19, 34.06], [-6.17, 5.94, 7.4], [-4.11, 7.12, 8.9], [-4.11, 4.75, 10.73], [-6.17, 5.94, 12.58], [-6.17, 3.56, 14.35], [-4.11, 4.75, 17.33], [-6.17, 5.94, 18.84], [-6.17, 3.56, 20.65], [-4.11, 4.75, 22.49], [-6.17, 5.94, 24.26], [-6.17, 3.56, 27.25], [-4.11, 4.75, 28.76], [-6.16, 5.89, 30.6], [-1.99, 3.58, 32.37], [-4.1, 4.71, 34.06], [-6.17, -1.19, 7.4], [-4.11, -0.0, 8.9], [-6.16, 8.31, 10.73], [-6.17, -1.19, 12.58], [-8.23, 7.12, 14.35], [-6.17, 8.31, 17.33], [-6.17, -1.19, 18.84], [-8.23, 7.12, 20.65], [-6.17, 8.31, 22.49], [-6.17, -1.19, 24.26], [-8.23, 7.12, 27.25], [-6.17, 8.31, 28.76], [-6.19, -1.23, 30.61], [-4.11, 7.1, 32.35], [-6.17, 8.27, 34.18], [-14.39, -1.19, 7.4], [-12.34, -0.0, 8.9], [-12.33, -2.37, 10.73], [-14.4, -1.19, 12.58], [-14.4, -3.56, 14.35], [-12.34, -2.37, 17.33], [-14.4, -1.19, 18.84], [-14.4, -3.56, 20.65], [-12.34, -2.37, 22.49], [-14.4, -1.19, 24.26], [-14.4, -3.56, 27.25], [-12.34, -2.37, 28.76], [-14.36, -1.18, 30.6], [-12.33, 7.13, 32.43], [-12.34, -2.34, 34.25], [-2.05, 5.94, 7.4], [-14.39, 3.56, 8.9], [-14.39, 1.19, 10.73], [-2.06, 5.94, 12.58], [-2.06, 3.56, 14.35], [-14.4, 1.19, 17.33], [-2.06, 5.94, 18.84], [-2.06, 3.56, 20.65], [-14.4, 1.19, 22.49], [-2.06, 5.94, 24.26], [-2.06, 3.56, 27.25], [-14.4, 1.19, 28.76], [-2.05, 5.97, 30.61], [-12.34, 0.01, 32.43], [-14.39, 1.21, 34.28], [-4.11, 9.5, 7.4], [-16.45, 7.12, 8.9], [-2.05, 8.31, 10.73], [-4.11, 9.5, 12.58], [-4.11, 7.12, 14.35], [-2.06, 8.31, 17.33], [-4.11, 9.5, 18.84], [-4.11, 7.12, 20.65], [-2.06, 8.31, 22.49], [-4.11, 9.5, 24.26], [-4.11, 7.12, 27.25], [-2.06, 8.31, 28.76], [-4.13, 9.54, 30.63], [-14.39, 3.57, 32.44], [-2.1, 8.34, 34.16], [-8.01, 5.86, 46.36], [-11.39, 6.62, 45.84], [-6.54, 3.83, 43.9], [-9.92, 4.59, 43.19], [-6.57, 3.83, 40.43], [-9.92, 4.59, 39.77], [-8.02, 5.9, 37.93], [-11.4, 6.62, 37.0], [-8.89, -0.76, 46.36], [-12.27, 0.0, 45.84], [-9.47, 7.9, 43.9], [-10.8, -2.03, 43.19], [-9.49, 7.91, 40.41], [-10.79, -2.04, 39.77], [-8.92, -0.74, 37.92], [-12.28, 0.0, 36.9], [-11.83, 3.31, 46.36], [-15.21, 4.07, 45.84], [-10.36, 1.28, 43.9], [-13.74, 2.04, 43.19], [-10.36, 1.28, 40.41], [-13.72, 2.03, 39.78], [-11.79, 3.28, 37.92], [-15.1, 4.02, 37.04], [-14.77, 7.38, 46.36], [-1.69, 1.02, 45.84], [-13.29, 5.35, 43.9], [-2.28, 9.68, 43.19], [-13.28, 5.34, 40.42], [-2.26, 9.66, 39.82], [-14.76, 7.35, 37.94], [-1.65, 1.02, 37.25], [-1.25, 4.33, 46.36], [-4.63, 5.09, 45.84], [-14.18, -1.26, 43.9], [-3.16, 3.06, 43.19], [-14.14, -1.26, 40.43], [-3.16, 3.07, 39.85], [-1.27, 4.32, 37.95], [-4.66, 5.14, 37.23], [-4.19, 8.4, 46.36], [-7.57, 9.16, 45.84], [-2.72, 6.37, 43.9], [-6.1, 7.13, 43.19], [-2.7, 6.38, 40.44], [-6.1, 7.16, 39.81], [-4.18, 8.42, 37.94], [-7.66, 9.23, 37.0], [-5.07, 1.78, 46.36], [-8.45, 2.55, 45.84], [-3.6, -0.25, 43.9], [-6.98, 0.52, 43.19], [-3.62, -0.25, 40.44], [-6.99, 0.54, 39.77], [-5.04, 1.82, 37.95], [-8.43, 2.55, 36.95]], "relaxed_positions_A": [[-12.34, 2.37, 7.4], [-10.28, 3.56, 8.9], [-10.28, 1.19, 10.73], [-12.34, 2.37, 12.58], [-12.34, 0.0, 14.35], [-10.28, 1.19, 17.33], [-12.34, 2.37, 18.84], [-12.34, 0.0, 20.65], [-10.28, 1.19, 22.49], [-12.34, 2.37, 24.26], [-12.34, 0.0, 27.25], [-10.28, 1.19, 28.76], [-12.35, 2.39, 30.61], [-8.22, 0.03, 32.48], [-10.28, 1.22, 34.25], [-14.39, 5.94, 7.4], [-12.34, 7.12, 8.9], [-12.33, 4.75, 10.73], [-14.4, 5.94, 12.58], [-14.4, 3.56, 14.35], [-12.34, 4.75, 17.33], [-14.4, 5.94, 18.84], [-14.4, 3.56, 20.65], [-12.34, 4.75, 22.49], [-14.4, 5.94, 24.26], [-14.4, 3.56, 27.25], [-12.34, 4.75, 28.76], [-14.36, 5.94, 30.66], [-10.27, 3.58, 32.4], [-12.36, 4.8, 34.25], [-8.22, 2.37, 7.4], [-6.17, 3.56, 8.9], [-6.16, 1.19, 10.73], [-8.23, 2.37, 12.58], [-8.23, 0.0, 14.35], [-6.17, 1.19, 17.33], [-8.23, 2.37, 18.84], [-8.23, 0.0, 20.65], [-6.17, 1.19, 22.49], [-8.23, 2.37, 24.26], [-8.23, 0.0, 27.25], [-6.17, 1.19, 28.76], [-8.26, 2.36, 30.67], [-4.15, -0.05, 32.35], [-6.22, 1.16, 34.33], [-10.28, 5.94, 7.4], [-8.22, 7.12, 8.9], [-8.22, 4.75, 10.73], [-10.28, 5.94, 12.58], [-10.28, 3.56, 14.35], [-8.23, 4.75, 17.33], [-10.28, 5.94, 18.84], [-10.28, 3.56, 20.65], [-8.23, 4.75, 22.49], [-10.28, 5.94, 24.26], [-10.28, 3.56, 27.25], [-8.23, 4.75, 28.76], [-10.3, 5.94, 30.64], [-6.22, 3.53, 32.39], [-8.24, 4.74, 34.23], [-10.28, -1.19, 7.4], [-8.22, -0.0, 8.9], [-10.28, 8.31, 10.73], [-10.28, -1.19, 12.58], [-12.34, 7.12, 14.35], [-10.28, 8.31, 17.33], [-10.28, -1.19, 18.84], [-12.34, 7.12, 20.65], [-10.28, 8.31, 22.49], [-10.28, -1.19, 24.26], [-12.34, 7.12, 27.25], [-10.28, 8.31, 28.76], [-10.3, -1.16, 30.62], [-8.24, 7.14, 32.4], [-10.22, 8.32, 34.26], [-4.11, 2.37, 7.4], [-2.05, 3.56, 8.9], [-2.05, 1.19, 10.73], [-4.11, 2.37, 12.58], [-4.11, 0.0, 14.35], [-2.06, 1.19, 17.33], [-4.11, 2.37, 18.84], [-4.11, 0.0, 20.65], [-2.06, 1.19, 22.49], [-4.11, 2.37, 24.26], [-4.11, 0.0, 27.25], [-2.06, 1.19, 28.76], [-4.09, 2.38, 30.66], [-14.35, -3.54, 32.36], [-2.08, 1.19, 34.07], [-6.17, 5.94, 7.4], [-4.11, 7.12, 8.9], [-4.11, 4.75, 10.73], [-6.17, 5.94, 12.58], [-6.17, 3.56, 14.35], [-4.11, 4.75, 17.33], [-6.17, 5.94, 18.84], [-6.17, 3.56, 20.65], [-4.11, 4.75, 22.49], [-6.17, 5.94, 24.26], [-6.17, 3.56, 27.25], [-4.11, 4.75, 28.76], [-6.17, 5.89, 30.66], [-2.0, 3.56, 32.33], [-4.09, 4.72, 34.07], [-6.17, -1.19, 7.4], [-4.11, -0.0, 8.9], [-6.16, 8.31, 10.73], [-6.17, -1.19, 12.58], [-8.23, 7.12, 14.35], [-6.17, 8.31, 17.33], [-6.17, -1.19, 18.84], [-8.23, 7.12, 20.65], [-6.17, 8.31, 22.49], [-6.17, -1.19, 24.26], [-8.23, 7.12, 27.25], [-6.17, 8.31, 28.76], [-6.19, -1.21, 30.65], [-4.1, 7.09, 32.29], [-6.14, 8.27, 34.17], [-14.39, -1.19, 7.4], [-12.34, -0.0, 8.9], [-12.33, -2.37, 10.73], [-14.4, -1.19, 12.58], [-14.4, -3.56, 14.35], [-12.34, -2.37, 17.33], [-14.4, -1.19, 18.84], [-14.4, -3.56, 20.65], [-12.34, -2.37, 22.49], [-14.4, -1.19, 24.26], [-14.4, -3.56, 27.25], [-12.34, -2.37, 28.76], [-14.35, -1.17, 30.64], [-12.32, 7.13, 32.4], [-12.32, -2.33, 34.24], [-2.05, 5.94, 7.4], [-14.39, 3.56, 8.9], [-14.39, 1.19, 10.73], [-2.06, 5.94, 12.58], [-2.06, 3.56, 14.35], [-14.4, 1.19, 17.33], [-2.06, 5.94, 18.84], [-2.06, 3.56, 20.65], [-14.4, 1.19, 22.49], [-2.06, 5.94, 24.26], [-2.06, 3.56, 27.25], [-14.4, 1.19, 28.76], [-2.03, 5.96, 30.64], [-12.34, 0.0, 32.38], [-14.39, 1.22, 34.28], [-4.11, 9.5, 7.4], [-16.45, 7.12, 8.9], [-2.05, 8.31, 10.73], [-4.11, 9.5, 12.58], [-4.11, 7.12, 14.35], [-2.06, 8.31, 17.33], [-4.11, 9.5, 18.84], [-4.11, 7.12, 20.65], [-2.06, 8.31, 22.49], [-4.11, 9.5, 24.26], [-4.11, 7.12, 27.25], [-2.06, 8.31, 28.76], [-4.13, 9.54, 30.67], [-14.39, 3.57, 32.4], [-2.11, 8.34, 34.14], [-8.0, 5.86, 46.37], [-11.38, 6.62, 45.85], [-6.53, 3.83, 43.91], [-9.91, 4.59, 43.21], [-6.56, 3.83, 40.43], [-9.91, 4.59, 39.77], [-8.01, 5.89, 37.91], [-11.4, 6.62, 37.0], [-8.88, -0.76, 46.37], [-12.26, 0.01, 45.85], [-9.47, 7.9, 43.91], [-10.8, -2.03, 43.21], [-9.48, 7.91, 40.41], [-10.79, -2.04, 39.78], [-8.92, -0.74, 37.91], [-12.27, 0.0, 36.9], [-11.82, 3.31, 46.37], [-15.2, 4.08, 45.85], [-10.35, 1.28, 43.91], [-13.73, 2.05, 43.21], [-10.35, 1.28, 40.41], [-13.71, 2.03, 39.78], [-11.79, 3.29, 37.91], [-15.09, 4.03, 37.02], [-14.76, 7.39, 46.37], [-1.68, 1.02, 45.85], [-13.29, 5.36, 43.91], [-2.28, 9.68, 43.21], [-13.27, 5.34, 40.42], [-2.26, 9.66, 39.82], [-14.76, 7.36, 37.93], [-1.66, 1.02, 37.25], [-1.25, 4.33, 46.37], [-4.62, 5.1, 45.85], [-14.17, -1.26, 43.91], [-3.16, 3.06, 43.21], [-14.14, -1.26, 40.44], [-3.16, 3.07, 39.85], [-1.26, 4.33, 37.94], [-4.66, 5.14, 37.22], [-4.18, 8.4, 46.37], [-7.56, 9.17, 45.85], [-2.71, 6.37, 43.91], [-6.09, 7.14, 43.21], [-2.7, 6.38, 40.44], [-6.11, 7.16, 39.8], [-4.18, 8.42, 37.93], [-7.67, 9.23, 36.96], [-5.07, 1.79, 46.37], [-8.44, 2.55, 45.85], [-3.59, -0.24, 43.91], [-6.98, 0.52, 43.21], [-3.62, -0.25, 40.44], [-6.99, 0.53, 39.77], [-5.04, 1.82, 37.94], [-8.42, 2.54, 36.92]], "largest_force_eV_per_A": 0.017}, "notes_on_the_results": {"warnings": ["Alone, the slab of Sb₂TeSe₂ carries a field.", "In the slab of Sb₂TeSe₂, the elements' potentials have shifted from the bulk's by amounts that differ by 0.32 eV, and their mean places its edges.", "Alone, the slab of Sb₂TeSe₂ has states deep in its gap, as a face that isn't fully reconstructed does. Its bare levels, the dipole and the work may therefore be far from a real surface's, and so may the line-up where the crystals hardly bond.", "Spin–orbit coupling may close or invert Sb₂TeSe₂'s gap, so its edges may be out by a few tenths of an eV.", "The Fermi level has reached r²SCAN's own conduction band, whose carriers hold it back, so the barriers are less sure. The edges are read just behind the relaxed atoms.", "The comparison with measurements had no search of the whole zone, and took every spin–orbit shift from r²SCAN, so it doesn't test how the edges of Sb₂TeSe₂ are found here."], "why_null": "Values of bare_ionisation_energy_eV, bare_electron_affinity_eV, interface_dipole_eV, electron_barrier_eV and hole_barrier_eV that aren't known to be sound are left out."}, "run_times": ["structure search with the learned potential PET-MAD and D3 (221 atoms): 310 s on 16 vCPUs (AMD EPYC).", "r²SCAN+rVV10 potentials and edges of a bulk crystal in our DFT code (5 atoms): 6 s on 16 vCPUs (AMD EPYC).", "HSE06 band edges of a bulk crystal in our DFT code (5 atoms): 21 s on 16 vCPUs (Intel Xeon).", "r²SCAN+rVV10 relaxation of a slab in our DFT code, 2 runs (165 to 221 atoms): 426 to 1,414 s each on 16 vCPUs (AMD EPYC).", "r²SCAN+rVV10 single point of a slab in our DFT code (221 atoms): 417 s on 60 vCPUs (AMD EPYC).", "r²SCAN+rVV10 single point of a slab in our DFT code (165 atoms): 1,139 s on 16 vCPUs (Intel Xeon).", "r²SCAN+rVV10 relaxation of a slab in our DFT code (56 atoms): 380 s on 16 vCPUs (Intel Xeon).", "r²SCAN+rVV10 single point of a slab in our DFT code (56 atoms): 92 s on 16 vCPUs (AMD EPYC).", "HSE06 band edges of Sb₂TeSe₂, at listed points and over the zone, in our DFT code (5 atoms): 22 s on 16 vCPUs (Intel Xeon).", "HSE06 band edges of Sb₂TeSe₂ over the zone, without and with spin–orbit coupling, each started from r²SCAN, in our DFT code (5 atoms): 251 s on 16 vCPUs (Intel Xeon)."]}